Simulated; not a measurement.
{"material": "Pm-3m NdCd(110) on Fm-3m NaI(100)", "family": "metals on semiconductors and insulators", "design": {"substrate": "NaI", "film": "NdCd", "fit": 1}, "method": "One abrupt interface between two stoichiometric slabs in vacuum, at 0 K, with the film strained to the substrate. Indices are on the axes of each space group's standard setting. Each crystal was relaxed beforehand in r²SCAN+rVV10 in VASP. The learned potential PET-MAD ranked its faces and endings, and with D3 chose the arrangement, and but for magnetic metals and some other magnets set the film's thinning and inner displacements and each slab's far face, which DFT holds as they are. r²SCAN+rVV10 in our DFT code (PAW, 480 eV, dipole correction) relaxed up to 6 Å on each side of the interface, and the same atoms of each slab alone, for up to three pairs of endings. The values are those of the pair with the highest work of separation less the cost of its two cuts, which is the potential's less what the bare slabs gain in DFT. Band edges are those of the unstrained bulk crystals in HSE06, plus any spin–orbit shift from r²SCAN in VASP, lined up by the atoms' potentials in each slab's middle, and followed to the interface along any field there.", "check_against_measurements": {"summary": "The barriers were compared with published measurements on 249 pairs, whatever face was measured and with a pair's two barriers related by its measured gap, and were 0.45 eV off for electrons and 0.53 for holes (root mean square), with the largest misses on wide gaps. Their differences between two substrates under one metal beat predicting none, though for electrons only narrowly without the gaps of over 5 eV, but those between two metals on one substrate didn't: they were 0.44 eV off against 0.38, though 70% of those measured at 0.2 eV or more had the right sign. The works were compared with those of 62 pairs, mostly from liquid drops on ceramics or glass and then raised by 28% (the median by which the solid metals' calculated surface energies exceed their liquids' measured surface tensions), and were 0.76 J/m² too high on average, most of all on nitrides, SiC and diamond, and their differences were worse than predicting none (1.04 against 0.54 J/m²). The dipole is unchecked. Where two metals' barriers were calculated to differ by 0.65 eV or more, the measured difference was typically a third of that, so a ranking of metals is the calculation's, and may not hold in real contacts. The 25 electron barriers that were calculated at 0.6 eV or less, with 1.5 eV or more for holes, were 0.5 eV too low on average. About a fifth of the library was added after this comparison: most of its magnets, ordered alloys and semimetals, every crystal of over 24 atoms, and those with Pr, Nd or a noble gas. Eleven electron barriers with those metals, seven of them Cr's, were then 0.77 eV off, or 0.43 without Cr on BN, which was 2.2 eV too low. Three more were stopped unfinished.", "properties": {"electron barrier": {"bar": "missed, with an error in a change of substrate of 0.63 eV, against a bar of 0.40 and 1.31 for predicting no change", "least_change_taken_as_resolved": "0.65 eV"}, "hole barrier": {"bar": "missed, with an error in a change of substrate of 0.80 eV, against a bar of 0.40 and 1.71 for predicting no change", "least_change_taken_as_resolved": "0.8 eV"}}, "failed": {"a barrier's change between two metals on one substrate": "an error of 0.44 eV, against a bar of 0.40 and 0.38 for predicting no change", "work of separation": "an error in a change of 1.04 J/m², against a bar of 0.45 and 0.54 for predicting no change"}}, "known_limit": "Against measurements of liquid metals on crystals with a gap, this method's works of separation did worse than predicting no change. They are those of ideal, clean faces, and can be many times the measured ones, above all on diamond, SiC and nitrides. Our DFT code often warns that a k-mesh, which is shifted off Γ, lacks the crystal's symmetry. For 107 bulk crystals with that warning, the HSE06 gaps were within 0.1 eV of VASP's. Its effect on the slabs is untested.", "warnings": ["The 4f electrons of Nd are held in the core, as for a trivalent atom, by pslibrary's PAW files with an added f projector that was set by agreement with VASP.", "Nothing tests how far the two crystals would react in time, or whether this interface could be grown. Other faces, endings or oxygen contents can give very different values."], "substrate": {"formula": "NaI", "space_group": "Fm-3m", "lattice_lengths_A": [6.381, 6.381, 6.381], "face": "(100)", "cells_in_the_ending": 1, "outer_planes_before_relaxing": "NaI, NaI at 3.2 Å", "on_the_relaxed_bare_face": "each element's outermost atom lies at a depth of 0.0 Å for I and 0.2 Å for Na", "hse06_gap_eV": 4.47, "r2scan_rvv10_gap_without_spin_orbit_coupling_eV": 4.49, "spin_orbit_coupling_included": true, "bare_ionisation_energy_eV": 6.12, "bare_electron_affinity_eV": 1.65}, "film": {"formula": "NdCd", "space_group": "Pm-3m", "lattice_lengths_A": [3.823, 3.823, 3.823], "face": "(110)", "cells_in_the_ending": 1, "outer_planes_before_relaxing": "NdCd, NdCd at 2.7 Å", "on_the_relaxed_bare_face": "each element's outermost atom lies at a depth of 0.0 Å for Nd and 0.1 Å for Cd", "note": "The lattice lengths are the unstrained crystal's, and the bare levels the strained film's.", "bare_work_function_eV": 3.49}, "fit": "6 cells of NdCd(110) on 6 of NaI(100), with [1-12] along [011], in 122.1 Å² and 132 atoms; the film is strained by +2.2% and −3.6% in the plane and +1.2% along its normal", "values": {"electron_barrier_eV": 0.91, "hole_barrier_eV": 3.56, "work_of_separation_J_per_m2": 0.41, "shortest_distance_across_A": 3.27, "interface_dipole_eV": 0.93}, "standard_errors": {}, "definitions": {"electron_barrier_eV": "The substrate's conduction edge less the Fermi level.", "hole_barrier_eV": "The Fermi level less the substrate's valence edge.", "work_of_separation_J_per_m2": "The energy to part the interface into two relaxed slabs, with the film still strained.", "shortest_distance_across_A": "The shortest distance between an atom of the substrate and one of the film.", "interface_dipole_eV": "How far joining raises the film's levels against the substrate's, from where a common vacuum level puts them."}, "search": ["the learned potential PET-MAD, with D3's dispersion, relaxed 32 placings, and has a work of separation of 0.61 J/m² for this one", "NaI ends, before relaxing and in one cell of its face, in NaI, NaI at 3.2 Å", "NdCd ends, before relaxing and in one cell of its face, in NdCd, NdCd at 2.7 Å", "the potential has no spin, and was given La in place of Nd"], "other_endings": [], "bonding": "shortest distance across 3.27 Å (Nd–I, the film's atom first); contacts within 1.17 times their covalent radii and 0.7 Å of both atoms' shortest: Nd–I 8.2 per nm² at 3.27–3.95 Å, Cd–Na 3.3 per nm² at 3.28–3.38 Å, Nd–Na 6.5 per nm² at 3.55–3.91 Å", "structure": {"cell_A": [[9.024, 0.0, 0.0], [0.0, 13.536, 0.0], [0.0, 0.0, 44.8]], "symbols": "Na I Na I Na I Na I Na I Na I Na I Na I Na I Na I Na I Na I Na I Na I Na I Na I Na I Na I Na I Na I Na I Na I Na I Na I Na I Na I Na I Na I Na I Na I Na I Na I Na I Na I Na I Na I Nd Cd Nd Cd Nd Cd Nd Cd Nd Cd Nd Cd Nd Cd Nd Cd Nd Cd Nd Cd Nd Cd Nd Cd Nd Cd Nd Cd Nd Cd Nd Cd Nd Cd Nd Cd Nd Cd Nd Cd Nd Cd Nd Cd Nd Cd Nd Cd Nd Cd Nd Cd Nd Cd Nd Cd Nd Cd Nd Cd", "substrate_atoms": 72, "positions_from_the_learned_potential_A": [[2.26, 2.26, 7.29], [0.01, 13.53, 7.12], [0.01, 0.0, 10.33], [2.26, 2.26, 10.39], [2.26, 2.26, 13.55], [0.0, 0.0, 13.55], [0.0, 0.0, 16.74], [2.26, 2.26, 16.74], [2.24, 2.24, 19.87], [9.0, 13.51, 20.05], [8.98, 0.18, 23.22], [2.2, 2.27, 23.26], [2.26, 6.77, 7.29], [0.01, 4.51, 7.12], [0.01, 4.52, 10.33], [2.26, 6.77, 10.39], [2.26, 6.77, 13.55], [0.0, 4.51, 13.55], [0.0, 4.51, 16.74], [2.26, 6.77, 16.74], [2.28, 6.71, 19.79], [8.99, 4.53, 19.93], [8.46, 4.8, 22.87], [2.17, 6.36, 23.24], [2.26, 11.28, 7.29], [0.01, 9.02, 7.12], [0.01, 9.03, 10.33], [2.26, 11.28, 10.39], [2.26, 11.28, 13.55], [0.0, 9.02, 13.55], [0.0, 9.02, 16.74], [2.26, 11.28, 16.74], [2.19, 11.31, 19.8], [0.03, 8.94, 20.11], [0.18, 8.64, 23.19], [2.34, 11.7, 23.26], [6.78, 2.26, 7.29], [4.52, 13.53, 7.12], [4.52, 0.0, 10.33], [6.77, 2.26, 10.39], [6.77, 2.26, 13.55], [4.51, 0.0, 13.55], [4.51, 0.0, 16.74], [6.77, 2.26, 16.74], [6.74, 2.24, 19.69], [4.52, 13.49, 19.96], [5.1, 13.21, 22.92], [6.75, 2.26, 22.79], [6.78, 6.77, 7.29], [4.52, 4.51, 7.12], [4.52, 4.52, 10.33], [6.77, 6.77, 10.39], [6.77, 6.77, 13.55], [4.51, 4.51, 13.55], [4.51, 4.51, 16.74], [6.77, 6.77, 16.74], [6.67, 6.82, 19.79], [4.51, 4.51, 20.04], [4.5, 4.3, 23.22], [6.29, 7.01, 23.3], [6.78, 11.28, 7.29], [4.52, 9.02, 7.12], [4.52, 9.03, 10.33], [6.77, 11.28, 10.39], [6.77, 11.28, 13.55], [4.51, 9.02, 13.55], [4.51, 9.02, 16.74], [6.77, 11.28, 16.74], [6.83, 11.21, 19.79], [4.45, 9.09, 20.1], [4.22, 9.31, 23.18], [7.23, 10.99, 23.32], [6.74, 2.22, 37.68], [0.73, 1.1, 37.38], [8.24, 13.51, 34.65], [8.24, 3.37, 34.97], [6.73, 2.24, 31.93], [0.71, 1.12, 31.93], [8.15, 13.35, 29.28], [8.22, 3.24, 28.84], [6.72, 2.22, 26.06], [0.43, 0.91, 26.67], [6.74, 8.99, 37.68], [0.73, 7.86, 37.38], [8.24, 6.74, 34.65], [8.24, 10.14, 34.97], [6.73, 9.01, 31.93], [0.71, 7.88, 31.93], [8.32, 6.62, 29.19], [8.17, 9.99, 28.95], [6.73, 9.0, 26.1], [0.73, 7.84, 26.53], [0.73, 4.48, 37.68], [3.74, 3.35, 37.38], [2.22, 2.23, 34.65], [2.22, 5.62, 34.97], [0.71, 4.5, 31.93], [3.72, 3.37, 31.93], [2.22, 2.23, 29.18], [2.3, 5.63, 28.79], [1.06, 4.22, 26.01], [4.01, 3.57, 26.67], [0.73, 11.24, 37.68], [3.74, 10.12, 37.38], [2.22, 9.0, 34.65], [2.22, 12.39, 34.97], [0.71, 11.27, 31.93], [3.72, 10.14, 31.93], [2.23, 9.0, 29.21], [2.16, 12.4, 28.79], [0.53, 11.18, 26.12], [3.72, 10.17, 26.52], [3.74, 6.73, 37.68], [6.74, 5.61, 37.38], [5.23, 4.49, 34.65], [5.23, 7.88, 34.97], [3.72, 6.76, 31.93], [6.73, 5.63, 31.93], [5.31, 4.6, 29.3], [5.32, 7.98, 28.95], [3.92, 6.83, 26.13], [6.99, 5.43, 26.53], [3.74, 13.5, 37.68], [6.74, 12.38, 37.38], [5.23, 11.25, 34.65], [5.23, 1.11, 34.97], [3.72, 13.52, 31.93], [6.73, 12.4, 31.93], [5.16, 11.34, 29.18], [5.24, 1.2, 28.84], [3.36, 0.25, 25.99], [6.44, 12.55, 26.51]], "relaxed_positions_A": [[2.26, 2.26, 7.29], [0.01, 13.53, 7.12], [0.01, 0.0, 10.33], [2.26, 2.26, 10.39], [2.26, 2.26, 13.55], [0.0, 0.0, 13.55], [0.0, 0.0, 16.74], [2.26, 2.26, 16.74], [2.25, 2.25, 20.03], [9.0, 13.53, 19.96], [8.97, 0.18, 23.41], [2.21, 2.27, 23.19], [2.26, 6.77, 7.29], [0.01, 4.51, 7.12], [0.01, 4.52, 10.33], [2.26, 6.77, 10.39], [2.26, 6.77, 13.55], [0.0, 4.51, 13.55], [0.0, 4.51, 16.74], [2.26, 6.77, 16.74], [2.3, 6.71, 19.96], [8.99, 4.55, 19.91], [8.54, 4.73, 23.0], [2.23, 6.44, 23.26], [2.26, 11.28, 7.29], [0.01, 9.02, 7.12], [0.01, 9.03, 10.33], [2.26, 11.28, 10.39], [2.26, 11.28, 13.55], [0.0, 9.02, 13.55], [0.0, 9.02, 16.74], [2.26, 11.28, 16.74], [2.2, 11.33, 19.97], [0.06, 8.96, 20.0], [0.22, 8.74, 23.24], [2.29, 11.62, 23.31], [6.78, 2.26, 7.29], [4.52, 13.53, 7.12], [4.52, 0.0, 10.33], [6.77, 2.26, 10.39], [6.77, 2.26, 13.55], [4.51, 0.0, 13.55], [4.51, 0.0, 16.74], [6.77, 2.26, 16.74], [6.76, 2.25, 19.78], [4.53, 13.48, 19.93], [5.01, 13.27, 23.02], [6.75, 2.25, 22.83], [6.78, 6.77, 7.29], [4.52, 4.51, 7.12], [4.52, 4.52, 10.33], [6.77, 6.77, 10.39], [6.77, 6.77, 13.55], [4.51, 4.51, 13.55], [4.51, 4.51, 16.74], [6.77, 6.77, 16.74], [6.69, 6.82, 19.95], [4.52, 4.51, 19.95], [4.53, 4.32, 23.4], [6.4, 7.0, 23.19], [6.78, 11.28, 7.29], [4.52, 9.02, 7.12], [4.52, 9.03, 10.33], [6.77, 11.28, 10.39], [6.77, 11.28, 13.55], [4.51, 9.02, 13.55], [4.51, 9.02, 16.74], [6.77, 11.28, 16.74], [6.83, 11.21, 19.96], [4.44, 9.09, 20.0], [4.25, 9.25, 23.23], [7.13, 11.0, 23.22], [6.74, 2.2, 37.47], [0.72, 1.08, 37.17], [8.23, 13.49, 34.44], [8.23, 3.35, 34.76], [6.73, 2.23, 31.72], [0.71, 1.1, 31.72], [8.18, 13.33, 29.14], [8.15, 3.16, 28.87], [6.73, 2.22, 26.11], [0.46, 0.86, 26.57], [6.74, 8.97, 37.47], [0.72, 7.85, 37.17], [8.23, 6.72, 34.44], [8.23, 10.12, 34.76], [6.73, 8.99, 31.72], [0.71, 7.87, 31.72], [8.26, 6.58, 29.01], [8.15, 9.88, 28.96], [6.73, 8.99, 26.12], [0.66, 7.8, 26.45], [0.72, 4.46, 37.47], [3.73, 3.33, 37.17], [2.21, 2.21, 34.44], [2.22, 5.61, 34.76], [0.71, 4.48, 31.72], [3.72, 3.35, 31.72], [2.22, 2.24, 29.07], [2.27, 5.61, 28.81], [0.94, 4.14, 26.2], [3.97, 3.6, 26.56], [0.72, 11.23, 37.47], [3.73, 10.1, 37.17], [2.21, 8.98, 34.44], [2.22, 12.37, 34.76], [0.71, 11.25, 31.72], [3.72, 10.12, 31.72], [2.22, 9.01, 29.06], [2.17, 12.41, 28.8], [0.57, 11.11, 26.26], [3.78, 10.2, 26.44], [3.73, 6.71, 37.47], [6.74, 5.59, 37.17], [5.22, 4.47, 34.44], [5.23, 7.86, 34.76], [3.72, 6.74, 31.72], [6.73, 5.61, 31.72], [5.28, 4.64, 29.14], [5.3, 8.09, 28.96], [3.85, 6.89, 26.26], [6.92, 5.44, 26.36], [3.73, 13.48, 37.47], [6.74, 12.36, 37.17], [5.22, 11.24, 34.44], [5.23, 1.09, 34.76], [3.72, 13.51, 31.72], [6.73, 12.38, 31.72], [5.2, 11.39, 29.01], [5.29, 1.26, 28.86], [3.48, 0.32, 26.17], [6.5, 12.55, 26.36]], "largest_force_eV_per_A": 0.066}, "run_times": ["structure search with the learned potential PET-MAD and D3 (132 atoms): 152 s on 16 vCPUs (AMD EPYC).", "r²SCAN+rVV10 potentials and edges of a bulk crystal in our DFT code (2 atoms): 7 s on 16 vCPUs (Intel Xeon).", "HSE06 band edges of a bulk crystal in our DFT code (2 atoms): 5 s on 16 vCPUs (AMD EPYC).", "r²SCAN+rVV10 relaxation of a slab in our DFT code, 3 runs (60 to 132 atoms): 49 to 742 s each on 16 vCPUs (Intel Xeon).", "r²SCAN+rVV10 single point of a slab in our DFT code (132 atoms): 289 s on 60 vCPUs (Intel Xeon).", "r²SCAN+rVV10 single point of a slab in our DFT code, 2 runs (60 to 72 atoms): 116 to 191 s each on 16 vCPUs (Intel Xeon)."]}